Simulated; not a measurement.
{"property": "energy of slip along a plane", "host": "Si", "host_structure": "diamond-cubic", "slip": "slip by 1/6[1 1 -2] on (1 1 1), in the glide set", "series": ["The slip by 1/6[1 1 -2] on (1 1 1), in the glide set in diamond-cubic crystals", "Slip in diamond-cubic Si"], "definition": "It's the generalised stacking-fault energy: the excess over the perfect crystal, for each unit of area, as the crystal above a plane slips on that below. Its highest value is the unstable fault energy, and isn't a dislocation's Peierls barrier. On the straight path the atoms and the cell relax only along the normal. No atom relaxes along the vector, and the plane keeps its smallest cell, so a lower route may exist.", "method": "r²SCAN, with plane waves and PAW, in a leaning periodic cell of 14 atoms with no vacuum, and one slip plane in its 22 Å. The learned potential PET-MAD mapped 99 shifts, up to 0.8 Å to either side of the straight path. It found no route over 4% lower, and r²SCAN's top fell by under 2% when it was shaken and freed sideways. The plane waves faded out smoothly about a cutoff of 300 eV, with Gaussian smearing of 0.05 eV, and energies are taken to zero width. It was relaxed on 7×7×1 (generalised) k-points, and its energy is on 12×12×1 (generalised). The DFT code's search for lower electronic states ran on each final structure, and included magnetic ones. HSE06, PBEsol and LDA repeated the highest points and the end as single points on r²SCAN's structures, at 300, 300 and 300 eV. The structures were scaled by 0.998 for PBEsol and 0.992 for LDA, which brings the pure host to that functional's own volume. HSE06 took the coarser mesh, and its energies add r²SCAN's change from that to the finer one. There is no spin–orbit coupling, and no vibration or temperature. Neighbours are listed out to 2.88 Å, or to 1.22 times the nearest one's distance if that is more.", "known_errors": "The energy of slip hasn't been checked against measurements. Cells half as long again moved six curves' tops by 0.3% on average. A search on a wider grid, with about four times the points, found no lower unbroken path for any of 20 curves drawn at random.", "geometry_r2SCAN": {"vector_in_the_printed_cells_ang": [1.925, 1.111, 0.0], "its_length_ang": 2.223, "gap_between_the_atomic_planes_ang": 0.786}, "straight_path": {"highest_energy_mJ_per_m2": {"r2SCAN": 1912, "HSE06": 1994, "PBEsol": 1751, "LDA": 1776}, "agreement": "The methods agree on the sign. They span 243, or 13% of their mean size.", "its_share_of_the_vector": 0.5, "steepest_slope_r2SCAN_GPa": 28.63, "curve_r2SCAN": {"share_of_the_vector": [0.1, 0.2, 0.3, 0.4, 0.5, 0.6, 0.7, 0.8, 0.9, 1.0], "energy_mJ_per_m2": [311, 926, 1460, 1795, 1912, 1796, 1478, 961, 363, 54.6], "restoring_stress_GPa": [24.83, 27.38, 19.9, 10.12, 0.18, -9.83, -19.02, -26.06, -24.5, 0.0], "expansion_along_the_normal_ang": [0.04, 0.12, 0.2, 0.24, 0.26, 0.24, 0.2, 0.14, 0.08, 0.05], "gap_on_the_mesh_eV": [0.24, 0.0, 0.0, 0.0, 0.0, 0.0, 0.0, 0.0, 0.17, 0.82], "shortest_distance_across_the_plane_ang": ["Si–Si 2.28", "Si–Si 2.24", "Si–Si 2.24", "Si–Si 2.23", "Si–Si 2.23", "Si–Si 2.23", "Si–Si 2.24", "Si–Si 2.24", "Si–Si 2.28", "Si–Si 2.36"]}, "at_the_highest_point_r2SCAN": {"on_the_coarser_mesh_mJ_per_m2": 1943, "nearest_inequivalent_atoms": [{"element": "Si", "height_ang": -3.67, "neighbours_ang": "3 Si at 2.354, 1 Si at 2.360"}, {"element": "Si", "height_ang": -2.89, "neighbours_ang": "1 Si at 2.327, 3 Si at 2.354"}, {"element": "Si", "height_ang": -0.56, "neighbours_ang": "2 Si at 2.231, 1 Si at 2.327"}], "cell_ang": [[3.85, 0.0, 0.0], [1.925, 3.334, 0.0], [-0.962, 1.667, 22.261]], "atoms_ang": ["Si 1.925 1.111 0.245", "Si 1.925 1.111 2.603", "Si 3.850 2.223 3.386", "Si 3.850 2.223 5.745", "Si 1.925 3.334 6.521", "Si 1.925 3.334 8.848", "Si 2.887 1.667 9.976", "Si 2.887 1.667 12.303", "Si 0.962 2.778 13.079", "Si 0.962 2.778 15.438", "Si 2.887 3.890 16.221", "Si 2.887 3.890 18.579", "Si 2.887 1.667 19.363", "Si 2.887 1.667 21.721"]}}, "energy_at_the_straight_path's_end_mJ_per_m2": {"r2SCAN": 54.6, "HSE06": 48.8, "PBEsol": 34.6, "LDA": 36.2}, "perfect_crystal_r2SCAN": {"space_group": "Fd-3m (227)", "unstrained_cell_to_which_the_indices_refer": {"a_ang": 5.444, "b_ang": 5.444, "c_ang": 5.444, "alpha": 90.0, "beta": 90.0, "gamma": 90.0}, "bulk_modulus_at_fixed_shape_and_sites_GPa": 97, "unstrained_gap_eV": 0.77, "atoms": [{"element": "Si", "neighbours_ang": "4 Si at 2.358", "bader_charge_e": 0.0}]}, "run_times": ["r²SCAN relaxation of the perfect crystal, in the DFT code (2 atoms): 6 s on 8 vCPUs (AMD EPYC).", "a search of paths of slip on the learned potential PET-MAD (8 atoms): 19 s on 16 vCPUs (AMD EPYC).", "r²SCAN single points of the perfect crystal, in the DFT code (14 atoms): 24 s on 8 vCPUs (AMD EPYC).", "r²SCAN relaxations and single points along a slip, in the DFT code, 2 runs (14 atoms): 18 to 123 s each on 16 vCPUs (AMD EPYC).", "HSE06 single points on r²SCAN's structures, in the DFT code (14 atoms): 15 s on one H200.", "PBEsol search for the perfect crystal's volume, in the DFT code (2 atoms): 4 s on 8 vCPUs (AMD EPYC).", "PBEsol single points on r²SCAN's structures, in the DFT code (14 atoms): 27 s on 16 vCPUs (AMD EPYC).", "LDA search for the perfect crystal's volume, in the DFT code (2 atoms): 4 s on 8 vCPUs (AMD EPYC).", "LDA single points on r²SCAN's structures, in the DFT code (14 atoms): 19 s on 16 vCPUs (AMD EPYC)."]}